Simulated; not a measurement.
{"material": "Pm-3m CsPbF₃(100) on P4₂/mmc PtS(101)", "family": "junctions of semiconductors and insulators", "design": {"substrate": "PtS", "film": "CsPbF3", "fit": 1}, "method": "One abrupt interface between two stoichiometric slabs in vacuum, at 0 K, with the film strained to the substrate. Indices are on the axes of each space group's standard setting. Each crystal was relaxed beforehand in r²SCAN+rVV10 in VASP. The learned potential PET-MAD ranked its faces and endings, and with D3 chose the arrangement, and but for magnetic metals and some other magnets set the film's thinning and inner displacements and each slab's far face, which DFT holds as they are. r²SCAN+rVV10 in our DFT code (PAW, 480 eV, dipole correction) relaxed up to 6 Å on each side of the interface, and the same atoms of each slab alone, for up to three pairs of endings. The values are those of the pair with the highest work of separation less the cost of its two cuts, which is the potential's less what the bare slabs gain in DFT. Band edges are those of the unstrained bulk crystals in HSE06, plus any spin–orbit shift, lined up by the atoms' potentials in each slab's middle, and followed to the interface along any field there. The spin–orbit shifts of CsPbF₃ are HSE06's own, on that build. They're how far the whole zone's edges move, against the mean potential, when the coupling is turned on. The spin–orbit shifts of PtS are from r²SCAN in VASP.", "check_against_measurements": {"summary": "The valence offsets were compared with published measurements on 103 pairs, whatever face was measured, and the conduction offsets on 40, many of them derived from measured gaps. They were 0.91 and 0.93 eV off (root mean square). Half of the valence offsets were within 0.38 eV, but 19 missed by over 1 eV, and the worst by 3.9 eV. Sorted afterwards, those with a face that is said to be made neutral by a partly filled plane, or with a warning of a field, did no better than predicting no change, and those with a gap of over 6 eV were about 1.2 eV off. The work and the dipole are unchecked. About a fifth of the library was added after this comparison: most of its magnets, ordered alloys and semimetals, every crystal of over 24 atoms, and those with Pr, Nd or a noble gas.", "properties": {"valence offset": {"bar": "missed, with a mean error in a change of 0.92 eV, against a bar of 0.35 and 1.76 for predicting no change", "least_change_taken_as_resolved": "0.95 eV"}, "conduction offset": {"bar": "missed, with a mean error in a change of 0.70 eV, against a bar of 0.35 and 1.42 for predicting no change", "least_change_taken_as_resolved": "0.95 eV"}}}, "warnings": ["Nothing tests how far the two crystals would react in time, or whether this interface could be grown. Other faces, endings or oxygen contents can give very different values."], "caution": "Some of these results are doubtful; see the notes after them.", "substrate": {"formula": "PtS", "space_group": "P4_2/mmc", "lattice_lengths_A": [3.476, 3.476, 6.121], "face": "(101)", "cells_in_the_ending": 1, "outer_planes_before_relaxing": "S, Pt₂ at 0.8 Å, S at 1.5 Å", "on_the_relaxed_bare_face": "each element's outermost atom lies at a depth of 0.0 Å for S and 0.8 Å for Pt", "hse06_gap_eV": 1.54, "r2scan_rvv10_gap_without_spin_orbit_coupling_eV": 0.8, "spin_orbit_coupling_included": true, "bare_ionisation_energy_eV": 6.04, "bare_electron_affinity_eV": 4.5}, "film": {"formula": "CsPbF3", "space_group": "Pm-3m", "lattice_lengths_A": [4.801, 4.801, 4.801], "face": "(100)", "cells_in_the_ending": 1, "outer_planes_before_relaxing": "PbF₂, CsF at 2.4 Å", "on_the_relaxed_bare_face": "each element's outermost atom lies at a depth of 0.0 Å for Pb, 0.4 Å for F and 2.3 Å for Cs", "note": "The lattice lengths are the unstrained crystal's, and the bare levels the strained film's.", "hse06_gap_eV": 2.59, "r2scan_rvv10_gap_without_spin_orbit_coupling_eV": 3.04, "spin_orbit_coupling_included": true, "bare_ionisation_energy_eV": 4.57, "bare_electron_affinity_eV": 1.98}, "fit": "2 cells of CsPbF₃(100) on 2 of PtS(101), with [01-1] along [010], in 48.9 Å² and 104 atoms; the film is strained by +3.7% and +2.4% in the plane and −0.9% along its normal", "values": {"valence_offset_eV": -0.46, "conduction_offset_eV": 0.59, "work_of_separation_J_per_m2": 0.71, "shortest_distance_across_A": 2.12, "interface_dipole_eV": -1.93, "alignment": "straddling (type I), with the lower conduction edge in PtS and the higher valence edge in PtS"}, "standard_errors": {}, "definitions": {"valence_offset_eV": "The film's valence edge less the substrate's.", "conduction_offset_eV": "The film's conduction edge less the substrate's.", "work_of_separation_J_per_m2": "The energy to part the interface into two relaxed slabs, with the film still strained.", "shortest_distance_across_A": "The shortest distance between an atom of the substrate and one of the film.", "interface_dipole_eV": "How far joining raises the film's levels against the substrate's, from where a common vacuum level puts them."}, "search": ["the learned potential PET-MAD, with D3's dispersion, relaxed 32 placings of 2 pairs of endings, and has a work of separation of 0.79 J/m² for this one", "PtS ends, before relaxing and in one cell of its face, in S, Pt₂ at 0.8 Å, S at 1.5 Å", "CsPbF₃ ends, before relaxing and in one cell of its face, in PbF₂, CsF at 2.4 Å"], "other_endings": ["in the same DFT with CsPbF₃ ending in CsF, PbF₂ at 2.4 Å, which ranks 0.07 J/m² behind: valence offset −0.39 eV, conduction offset +0.67 eV, dipole −2.30 eV and work of separation 0.61 J/m², with a bare ionisation energy of 4.12 eV for CsPbF₃ and F–Pt nearest across (its joined cell's furthest atom, of F, moved 1.75 Å; less sure, for a field in a slab, a rearranged joined cell and the start of a reaction or of mixing)"], "bonding": "shortest distance across 2.12 Å (F–Pt, the film's atom first); contacts within 1.17 times their covalent radii and 0.7 Å of both atoms' shortest: F–Pt 4.1 per nm² at 2.12 Å, Pb–S 4.1 per nm² at 2.90–2.92 Å, Pb–Pt 2.0 per nm² at 3.14 Å", "structure": {"cell_A": [[6.953, 0.0, 0.0], [0.0, 7.04, 0.0], [0.0, 0.0, 56.0]], "symbols": "S Pt Pt S S Pt Pt S S Pt Pt S S Pt Pt S S Pt Pt S S Pt Pt S S Pt Pt S S Pt Pt S S Pt Pt S S Pt Pt S S Pt Pt S S Pt Pt S S Pt Pt S S Pt Pt S S Pt Pt S S Pt Pt S Cs F Pb F F Cs F Pb F F Cs F Pb F F Cs F Pb F F Cs F Pb F F Cs F Pb F F Cs F Pb F F Cs F Pb F F", "substrate_atoms": 64, "positions_from_the_learned_potential_A": [[6.95, 3.45, 7.38], [1.74, 2.14, 8.18], [0.0, 5.55, 8.19], [0.0, 0.76, 8.84], [0.0, 5.12, 10.4], [1.74, 3.78, 11.11], [0.0, 0.27, 11.11], [0.0, 2.45, 11.87], [0.0, 6.83, 13.38], [1.74, 5.5, 14.13], [0.0, 1.98, 14.13], [0.0, 4.16, 14.89], [0.0, 1.5, 16.4], [1.74, 0.17, 17.16], [0.0, 3.69, 17.16], [0.0, 5.88, 17.91], [0.0, 3.22, 19.42], [1.74, 1.89, 20.18], [0.0, 5.41, 20.18], [0.0, 0.56, 20.93], [0.0, 4.94, 22.45], [1.74, 3.61, 23.2], [0.0, 0.09, 23.2], [0.0, 2.28, 23.96], [6.95, 6.64, 25.47], [1.74, 5.33, 26.27], [0.0, 1.8, 26.21], [6.95, 3.98, 27.01], [6.94, 1.29, 28.45], [1.73, 6.98, 29.1], [0.02, 3.48, 29.2], [0.01, 5.65, 29.88], [3.48, 3.45, 7.38], [5.21, 2.14, 8.18], [3.48, 5.55, 8.19], [3.48, 0.76, 8.84], [3.48, 5.12, 10.4], [5.22, 3.78, 11.11], [3.48, 0.27, 11.11], [3.48, 2.45, 11.87], [3.48, 6.83, 13.38], [5.21, 5.5, 14.13], [3.48, 1.98, 14.13], [3.48, 4.16, 14.89], [3.48, 1.5, 16.4], [5.21, 0.17, 17.16], [3.48, 3.69, 17.16], [3.48, 5.88, 17.91], [3.48, 3.22, 19.42], [5.21, 1.89, 20.18], [3.48, 5.41, 20.18], [3.48, 0.56, 20.93], [3.48, 4.94, 22.45], [5.21, 3.61, 23.2], [3.48, 0.09, 23.2], [3.48, 2.28, 23.96], [3.48, 6.64, 25.47], [5.21, 5.33, 26.27], [3.47, 1.8, 26.21], [3.48, 3.98, 27.01], [3.48, 1.29, 28.45], [5.21, 6.95, 29.06], [3.44, 3.48, 29.2], [3.46, 5.65, 29.87], [5.19, 1.66, 48.34], [5.18, 5.18, 48.62], [5.18, 5.18, 46.32], [6.93, 6.94, 46.33], [3.45, 6.92, 46.33], [5.19, 1.66, 43.84], [5.19, 5.18, 43.84], [5.19, 5.18, 41.46], [6.92, 6.94, 41.46], [3.45, 6.94, 41.46], [5.19, 1.66, 39.08], [5.19, 5.18, 39.08], [5.19, 5.18, 36.7], [6.92, 6.94, 36.7], [3.45, 6.94, 36.7], [5.2, 1.69, 34.51], [5.03, 4.63, 34.39], [5.19, 5.34, 32.16], [6.82, 6.83, 32.94], [3.59, 6.87, 32.9], [1.71, 5.18, 48.34], [1.7, 1.66, 48.62], [1.71, 1.66, 46.32], [3.45, 3.42, 46.33], [6.93, 3.4, 46.33], [1.71, 5.18, 43.84], [1.71, 1.66, 43.84], [1.71, 1.66, 41.46], [3.45, 3.42, 41.46], [6.92, 3.42, 41.46], [1.71, 5.18, 39.08], [1.71, 1.66, 39.08], [1.71, 1.66, 36.7], [3.45, 3.42, 36.7], [6.92, 3.42, 36.7], [1.77, 5.04, 34.5], [1.72, 2.04, 34.21], [1.72, 1.26, 31.94], [3.36, 2.93, 31.25], [0.09, 2.94, 31.25]], "relaxed_positions_A": [[6.95, 3.45, 7.38], [1.74, 2.14, 8.18], [0.0, 5.55, 8.19], [0.0, 0.76, 8.84], [0.0, 5.12, 10.4], [1.74, 3.78, 11.11], [0.0, 0.27, 11.11], [0.0, 2.45, 11.87], [0.0, 6.83, 13.38], [1.74, 5.5, 14.13], [0.0, 1.98, 14.13], [0.0, 4.16, 14.89], [0.0, 1.5, 16.4], [1.74, 0.17, 17.16], [0.0, 3.69, 17.16], [0.0, 5.88, 17.91], [0.0, 3.22, 19.42], [1.74, 1.89, 20.18], [0.0, 5.41, 20.18], [0.0, 0.56, 20.93], [0.0, 4.94, 22.45], [1.74, 3.61, 23.2], [0.0, 0.09, 23.2], [0.0, 2.28, 23.96], [6.95, 6.65, 25.48], [1.74, 5.33, 26.29], [-0.0, 1.81, 26.22], [6.95, 3.98, 27.04], [6.94, 1.31, 28.46], [1.73, 6.98, 29.08], [0.02, 3.49, 29.22], [0.02, 5.67, 29.88], [3.48, 3.45, 7.38], [5.21, 2.14, 8.18], [3.48, 5.55, 8.19], [3.48, 0.76, 8.84], [3.48, 5.12, 10.4], [5.22, 3.78, 11.11], [3.48, 0.27, 11.11], [3.48, 2.45, 11.87], [3.48, 6.83, 13.38], [5.21, 5.5, 14.13], [3.48, 1.98, 14.13], [3.48, 4.16, 14.89], [3.48, 1.5, 16.4], [5.21, 0.17, 17.16], [3.48, 3.69, 17.16], [3.48, 5.88, 17.91], [3.48, 3.22, 19.42], [5.21, 1.89, 20.18], [3.48, 5.41, 20.18], [3.48, 0.56, 20.93], [3.48, 4.94, 22.45], [5.21, 3.61, 23.2], [3.48, 0.09, 23.2], [3.48, 2.28, 23.96], [3.47, 6.65, 25.48], [5.21, 5.33, 26.29], [3.48, 1.81, 26.22], [3.48, 3.98, 27.04], [3.49, 1.31, 28.46], [5.21, 6.95, 29.07], [3.44, 3.49, 29.22], [3.45, 5.66, 29.88], [5.19, 1.67, 48.3], [5.18, 5.19, 48.57], [5.19, 5.19, 46.27], [6.94, 6.95, 46.28], [3.46, 6.93, 46.29], [5.2, 1.67, 43.79], [5.2, 5.19, 43.79], [5.2, 5.19, 41.41], [6.93, 6.95, 41.41], [3.46, 6.95, 41.41], [5.2, 1.67, 39.04], [5.2, 5.19, 39.04], [5.2, 5.19, 36.66], [6.93, 6.95, 36.66], [3.46, 6.95, 36.66], [5.2, 1.7, 34.48], [5.01, 4.62, 34.37], [5.2, 5.35, 32.18], [6.8, 6.84, 32.95], [3.6, 6.88, 32.9], [1.72, 5.19, 48.3], [1.71, 1.67, 48.57], [1.72, 1.67, 46.27], [3.46, 3.43, 46.28], [6.94, 3.41, 46.29], [1.72, 5.19, 43.79], [1.72, 1.67, 43.79], [1.72, 1.67, 41.41], [3.46, 3.43, 41.41], [6.93, 3.43, 41.41], [1.72, 5.19, 39.04], [1.72, 1.67, 39.04], [1.72, 1.67, 36.66], [3.46, 3.43, 36.66], [6.93, 3.43, 36.66], [1.76, 5.05, 34.47], [1.72, 2.05, 34.17], [1.72, 1.26, 31.92], [3.35, 2.94, 31.27], [0.09, 2.94, 31.27]], "largest_force_eV_per_A": 0.03}, "notes_on_the_results": {"warnings": ["The slab of CsPbF₃ carries a field, by which its levels are put 0.21 eV higher at the interface than in its middle. The values are less sure for that.", "In the slab of CsPbF₃, the elements' potentials have shifted from the bulk's by amounts that differ by 0.34 eV, and their mean places its edges.", "The comparison with measurements had no search of the whole zone, and took every spin–orbit shift from r²SCAN, so it doesn't test how the edges of CsPbF₃ are found here."]}, "run_times": ["structure search with the learned potential PET-MAD and D3 (104 atoms): 222 s on 16 vCPUs (AMD EPYC).", "r²SCAN+rVV10 potentials and edges of a bulk crystal in our DFT code, 2 runs (4 to 5 atoms): 5 to 8 s each on 16 vCPUs (AMD EPYC, Intel Xeon).", "HSE06 band edges of a bulk crystal in our DFT code, 2 runs (4 to 5 atoms): 5 to 8 s each on 16 vCPUs (AMD EPYC, Intel Xeon).", "r²SCAN+rVV10 relaxation of a slab in our DFT code, 5 runs (40 to 104 atoms): 32 to 439 s each on 16 vCPUs (AMD EPYC, Intel Xeon).", "r²SCAN+rVV10 single point of a slab in our DFT code, 5 runs (40 to 104 atoms): 26 to 203 s each on 16 vCPUs (Intel Xeon).", "HSE06 band edges of PtS, at listed points and over the zone, in our DFT code (4 atoms): 7 s on 16 vCPUs (AMD EPYC).", "HSE06 band edges of CsPbF₃, at listed points and over the zone, in our DFT code (5 atoms): 9 s on 16 vCPUs (AMD EPYC).", "HSE06 band edges of CsPbF₃ over the zone, without and with spin–orbit coupling, each started from r²SCAN, in our DFT code (5 atoms): 24 s on 16 vCPUs (Intel Xeon)."]}